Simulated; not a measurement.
{"series": "Ordered monolayers: R = 1H,1H,2H,2H-perfluorodecyl; R–C≡CH → RCC* + ½ H₂", "what_changes": "the face", "about": "These values are gathered from the members' own records, and the series may have further members that aren't given here. A pair of members is compared in the methods that have both. The methods disagree on it if two put it in opposite orders, each by more than any stated margin, and it's otherwise too close to tell if one is within that margin. Signs are counted likewise. A percentage is null where the mean size is within the margin. Agreement between methods doesn't show that they're right.", "quantities": [{"quantity": "the energy of the equation, per molecule, in eV", "methods_and_checks": ["Plane-wave PAW DFT in VASP 6.6.1, at 0 K with no vibrations. rev-vdW-DF2 relaxed the structures, and r²SCAN+rVV10, optB88-vdW and BEEF-vdW are single points on those. Each member's value is that of its density nearest to close packing, of up to three, leaving out any so crowded that a sparser layer is over 0.1 eV lower per molecule and lower even per area, and if possible any with an unbound molecule. Its note gives that density, which also moves its values. These calculations missed our marks against measured monolayers, as their changes of work function are off by 69 to 87%, mostly too negative, and their energies are unchecked. A second, harder search of 55 random layers found a packing over 0.1 eV lower for 3 of them, by up to 0.3 eV (16%). It moved their changes of work function, which depend strongly on the packing, by about 0.14 eV (12%) on average, and by up to 1.6 eV."], "members": [{"member": "bare Ag(111)", "note": "At 3.47 molecules per nm².", "rev-vdW-DF2": -0.74, "r²SCAN+rVV10": -1.14, "optB88-vdW": -1.27, "BEEF-vdW": -0.58}, {"member": "bare Al(111)", "note": "At 3.63 molecules per nm². This slab is thin: in single points with six more planes, three layers bound 0.05 to 0.14 eV (3 to 4%) more weakly, and their changes of work function were up to 0.1 eV (8%) more negative.", "rev-vdW-DF2": -1.1, "r²SCAN+rVV10": -1.21, "optB88-vdW": -1.56, "BEEF-vdW": -1.22}, {"member": "bare Au(111)", "note": "At 3.43 molecules per nm².", "rev-vdW-DF2": -0.57, "r²SCAN+rVV10": -0.89, "optB88-vdW": -1.0, "BEEF-vdW": -0.26}, {"member": "bare Co(0001)", "note": "At 3.17 molecules per nm².", "rev-vdW-DF2": -2.83, "r²SCAN+rVV10": -3.06, "optB88-vdW": -3.18, "BEEF-vdW": -2.19}, {"member": "bare Cu(100)", "note": "At 3.16 molecules per nm².", "rev-vdW-DF2": -1.73, "r²SCAN+rVV10": -2.31, "optB88-vdW": -2.15, "BEEF-vdW": -1.38}, {"member": "bare Cu(111)", "note": "At 3.04 molecules per nm².", "rev-vdW-DF2": -1.31, "r²SCAN+rVV10": -1.84, "optB88-vdW": -1.76, "BEEF-vdW": -1.01}, {"member": "bare Ir(111)", "note": "At 3.14 molecules per nm². ", "rev-vdW-DF2": -2.45, "r²SCAN+rVV10": -2.9, "optB88-vdW": -2.72, "BEEF-vdW": -2.14}, {"member": "bare Mo(110)", "note": "At 3.58 molecules per nm².", "rev-vdW-DF2": -4.11, "r²SCAN+rVV10": -4.57, "optB88-vdW": -4.42, "BEEF-vdW": -3.8}, {"member": "bare Ni(111)", "note": "At 3.21 molecules per nm².", "rev-vdW-DF2": -2.61, "r²SCAN+rVV10": -2.99, "optB88-vdW": -2.97, "BEEF-vdW": -1.99}, {"member": "bare NiAl(110)", "note": "At 3.46 molecules per nm².", "rev-vdW-DF2": -1.81, "r²SCAN+rVV10": -2.25, "optB88-vdW": -2.22, "BEEF-vdW": -1.49}, {"member": "bare Pt(111)", "note": "At 3.00 molecules per nm².", "rev-vdW-DF2": -2.1, "r²SCAN+rVV10": -2.65, "optB88-vdW": -2.43, "BEEF-vdW": -1.64}, {"member": "bare Rh(111)", "note": "At 3.22 molecules per nm².", "rev-vdW-DF2": -2.68, "r²SCAN+rVV10": -3.11, "optB88-vdW": -2.94, "BEEF-vdW": -2.28}, {"member": "bare Ru(0001)", "note": "At 3.17 molecules per nm².", "rev-vdW-DF2": -3.26, "r²SCAN+rVV10": -3.63, "optB88-vdW": -3.49, "BEEF-vdW": -2.88}, {"member": "bare RuAl(110)", "note": "At 3.19 molecules per nm².", "rev-vdW-DF2": -2.86, "r²SCAN+rVV10": -3.24, "optB88-vdW": -3.19, "BEEF-vdW": -2.56}, {"member": "bare Ta(110)", "note": "At 3.26 molecules per nm².", "rev-vdW-DF2": -4.65, "r²SCAN+rVV10": -5.22, "optB88-vdW": -4.94, "BEEF-vdW": -4.49}, {"member": "bare TiN(100)", "note": "At 3.20 molecules per nm².", "rev-vdW-DF2": -0.94, "r²SCAN+rVV10": -1.29, "optB88-vdW": -1.52, "BEEF-vdW": -1.12}, {"member": "bare W(110)", "note": "At 3.54 molecules per nm².", "rev-vdW-DF2": -4.58, "r²SCAN+rVV10": -5.09, "optB88-vdW": -4.86, "BEEF-vdW": -4.39}], "agreement": {"margin": 0.1, "all methods": {"on_each_member's_sign": {"agree": 17, "disagree": 0}, "on_each_pair's_order": {"agree": 124, "disagree": 3, "too_close_to_tell": 9}}, "r²SCAN+rVV10 against rev-vdW-DF2": {"on_each_member's_sign": {"agree": 17, "disagree": 0}, "on_each_pair's_order": {"agree": 127, "disagree": 0, "too_close_to_tell": 9}, "mean_difference": -0.415, "mean_absolute_difference_as_percent_of_the_mean_size": 17.5, "mean_absolute_difference_in_changes_between_members_as_percent_of_their_mean_size": 9.3}, "optB88-vdW against rev-vdW-DF2": {"on_each_member's_sign": {"agree": 17, "disagree": 0}, "on_each_pair's_order": {"agree": 131, "disagree": 0, "too_close_to_tell": 5}, "mean_difference": -0.37, "mean_absolute_difference_as_percent_of_the_mean_size": 15.6, "mean_absolute_difference_in_changes_between_members_as_percent_of_their_mean_size": 7.7}, "BEEF-vdW against rev-vdW-DF2": {"on_each_member's_sign": {"agree": 17, "disagree": 0}, "on_each_pair's_order": {"agree": 126, "disagree": 3, "too_close_to_tell": 7}, "mean_difference": 0.289, "mean_absolute_difference_as_percent_of_the_mean_size": 13.7, "mean_absolute_difference_in_changes_between_members_as_percent_of_their_mean_size": 15.5}}}, {"quantity": "the change of work function, in eV"}]}